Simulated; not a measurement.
{"property": "nucleation of a metal on a surface: a small cluster", "metal": "Ir", "atoms": 3, "substrate": "Si(100)-(2×1), with one F on each dimer atom", "series": ["Ir clusters on Si(100)-(2×1), with one F on each dimer atom, by the number of atoms", "Clusters of 3 atoms on Si(100)-(2×1), with one F on each dimer atom, by the metal", "Clusters of 3 Ir atoms, by the substrate"], "slab": "The slab was cut from the bulk crystal, with 7 atomic layers and an H-capped back. The lowest 2 layers and their H are held. Its cell has 80 atoms.", "method": "Plane-wave PAW DFT, with a dipole correction, a 2×2 k-mesh shifted off Γ and 0.03 eV of Gaussian smearing, from which the energies are extrapolated to none. r²SCAN+rVV10 (cutoff 570 eV) chose the structures. PBEsol (510 eV) and rev-vdW-DF2 (510 eV) relaxed those again wherever they give a value, with no wider search. All are on r²SCAN+rVV10's lattice. In the DFT code each final energy had a search for lower electronic states with collinear spins, which doesn't try every magnetic order. There is no spin–orbit, zero-point or thermal term, and no vibrations were calculated. The free atom is in each method's lowest state, which needn't be the real atom's.", "search": "The learned potentials PET-MAD-S v1.6.0 and PET-OMat-S v1.0.0 (with D3) and a third one relaxed 530 random, grown and altered starts, and any that split or came within 4.3 Å of its periodic image was dropped. r²SCAN+rVV10 at 450 eV on a 1×1 k-mesh shifted off Γ began to relax 8 of their low structures, and went on with 2, of which 1 had the full settings. A potential also chose some of the relaxations' steps, but every structure here ends on DFT's own forces (at most 0.06 eV/Å, or 0.08 in the other relaxed methods).", "definitions": "On the learned potentials most of this metal's clusters break bonds of this surface, so flat and heaped ones aren't compared. The energies are of the lowest structure that was met by relaxing clusters onto the surface, and include any reaction, so the binding against free atoms is only a lower bound. A positive binding is a gain.", "known_errors": "This method missed our own marks against measurements. In r²SCAN+rVV10, dimers' binding on metals had a median error of 47% (0.09 eV; always guessing the measured median gives 34%), too strong in 6 of 14, with the right sign in 10 of 11 changes over 0.1 eV. Lone atoms' binding, nearly all on metals, had a median error of 26% (0.53 eV; always guessing the measured median gives 15%), too strong in 21 of 26, with the right sign in 48 of 62 changes over 0.1 eV. Whether the flat cluster of six is the lower gave the observed wetting in 50 of 59 pairs, and wrongly said 'wets' in 9 and 'does not wet' in 0, while guessing that metals alone are wetted gets 50. No nitride, silica or passivated face was among these. A search of twice the effort from another seed, on 5 random pairs of this sort, ended over 0.1 eV lower for 3 of 10 structures and as much higher for 1 (by at most 0.6 eV, or 4% of that one's binding against free atoms).", "doubts": ["Some of these results are doubtful; see the notes after them."], "energies_eV": {"energy per atom over the bulk metal": {"r²SCAN+rVV10": 0.47, "PBEsol": 0.33, "rev-vdW-DF2": 0.45}, "binding per atom, against free atoms": {"r²SCAN+rVV10": 7.1, "PBEsol": 8.04, "rev-vdW-DF2": 7.26}}, "structures_in_r²SCAN+rVV10": {"surface_cell_ang": [[10.87, 0.0], [0.0, 10.87]], "lowest": {"shape": "planar", "distances_between_neighbours_ang": [2.9, 3.07], "each_atom's_nearest_in_the_slab_ang": ["Si 2.26, Si 2.30, Si 2.38, Si 2.41, Si 2.53", "Si 2.36, Si 2.43, Si 2.47, Si 2.47, Si 2.47, Si 2.53", "Si 2.25, Si 2.29, Si 2.32, Si 2.41"], "heights_over_the_clean_slab's_highest_atom_but_H_ang": [-2.45, -2.31, -0.98], "slab_bonds_parted": {"Si–Si": 7}, "largest_move_of_a_slab_atom_but_H_ang": 4.49, "bader_charge_e": -5.11, "atoms'_Hirshfeld_moments_muB": [0.0, 0.0, 0.0], "moment_of_the_cell_muB": 0.0, "work_function_eV": 6.0, "binding_within_the_cluster_lifted_off_and_frozen_eV": 3.96, "binding_of_that_frozen_cluster_to_the_slab_eV": 17.35, "distance_to_its_periodic_image_ang": 7.8, "atoms_from_its_middle_ang": ["Ir 1.22 -1.45 -0.54", "Ir -1.47 -0.36 -0.40", "Ir 0.25 1.81 0.94"], "nearest_slab_atoms_ang": ["Si 0.12 1.33 -1.26", "Si 0.33 -0.46 1.29", "Si 2.53 -2.94 0.62", "Si -2.01 1.36 1.22", "Si -3.53 -1.40 0.05", "Si 3.52 -0.91 -0.84", "Si 0.64 -3.76 -0.83", "Si 1.54 3.85 0.93", "Si -0.73 -2.09 -2.01", "Si -3.22 0.48 -2.03", "Si 2.07 0.46 -2.22", "Si 0.72 -0.95 -3.55", "F 2.41 -2.84 2.21", "F -2.47 0.94 2.69", "F 0.25 -1.03 2.75"]}}, "lone_adatom": {"in_r²SCAN+rVV10": {"each_atom's_nearest_in_the_slab_ang": ["Si 2.33, Si 2.39, Si 2.40, Si 2.44, Si 2.45, Si 2.49"], "heights_over_the_clean_slab's_highest_atom_but_H_ang": [-1.83], "slab_bonds_parted": {"Si–Si": 3}, "largest_move_of_a_slab_atom_but_H_ang": 1.06, "bader_charge_e": -1.88, "atoms'_Hirshfeld_moments_muB": [0.3], "moment_of_the_cell_muB": 1.0, "highest_filled_and_lowest_empty_level_on_the_mesh_from_the_vacuum_eV": [-6.46, -6.11]}}, "free_atom's_unpaired_electrons": {"r²SCAN+rVV10": 3.0, "PBEsol": 3.0, "rev-vdW-DF2": 3.0, "HSE06+D3(BJ)": 3.0}, "bulk_metal_cohesive_energy_eV": {"r²SCAN+rVV10": 7.58, "PBEsol": 8.38, "rev-vdW-DF2": 7.71}, "clean_slab_in_r²SCAN+rVV10": {"band_edges_from_the_vacuum_on_a_2x2_mesh_through_Gamma_eV": [-6.68, -5.48]}, "other_runs": "Those of the lone adatom, the clean slab and the other references are in this pair's record of two atoms, and each smaller cluster's in its own.", "notes_on_the_results": {"doubts": ["The lone adatom lies 1.8 Å below the slab's highest atom but H, and so in the surface or a hollow of it.", "An atom of the lowest cluster of 2 lies 1.8 Å below the slab's highest atom but H, and so in the surface or a hollow of it.", "Under the lowest cluster, a slab atom over 4.5 Å away moved by 1.3 Å, so its energy may include a change of the surface itself.", "An atom of the lowest cluster lies 2.5 Å below the slab's highest atom but H, and so in the surface or a hollow of it.", "Where a surface reacts, a wider search often finds a lower lone adatom, and this one has had none. So no binding of a lone adatom, or against one, is given.", "On the learned potentials, bonds of the slab parted under 100% of the clusters of four that were let down on it. Such structures are many, so a lower one may well have been missed, for the lone adatom too."]}, "run_times": ["relaxations with a learned potential, and not DFT, 2 runs (83 atoms): 9 to 17 s each on one shared H100.", "search for a cluster's structures on the learned potential PET-MAD-S v1.6.0 (83 atoms): 1,877 s on 8 vCPUs (AMD EPYC).", "search for a cluster's structures on the learned potential PET-OMat-S v1.0.0 (83 atoms): 1,441 s on 8 vCPUs (AMD EPYC).", "r²SCAN+rVV10 points of a first look at a cluster, in the DFT code, 4 runs (83 atoms): 125 to 209 s each on 8 vCPUs (AMD EPYC 9755, Intel Xeon).", "r²SCAN+rVV10 points of a first look at a cluster (first steps chosen on PET-MAD-S v1.6.0, corrected to them), in the DFT code, 2 runs (83 atoms): 169 to 193 s each on 8 vCPUs (AMD EPYC 9755).", "r²SCAN+rVV10 points of a first look at a cluster (first steps chosen on PET-OMat-S v1.0.0, corrected to them), in the DFT code, 2 runs (83 atoms): 98 to 217 s each on 8 vCPUs (AMD EPYC, AMD EPYC 9755).", "r²SCAN+rVV10 points that relax a cluster (first steps chosen on PET-MAD-S v1.6.0, corrected to them), in the DFT code, 2 runs (83 atoms): 119 to 227 s each on 8 vCPUs (AMD EPYC 9755).", "r²SCAN+rVV10 points that relax a cluster, with the search for lower states (first steps chosen on PET-MAD-S v1.6.0, corrected to them), in the DFT code (83 atoms): 1,169 s on 16 vCPUs (Intel Xeon 6975P-C).", "PBEsol points that relax a cluster, with the search for lower states (first steps chosen on PET-MAD-S v1.6.0, corrected to them), in the DFT code (83 atoms): 229 s on 16 vCPUs (Intel Xeon).", "rev-vdW-DF2 points that relax a cluster, with the search for lower states (first steps chosen on PET-MAD-S v1.6.0, corrected to them), in the DFT code (83 atoms): 178 s on 16 vCPUs (Intel Xeon 6975P-C).", "r²SCAN+rVV10 single points of a cluster lifted off its slab, with the search for lower states, in the DFT code (3 atoms): 1,610 s on 8 vCPUs (AMD EPYC 9755)."]}